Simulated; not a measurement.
{"subject": "Diffusion of the Al interstitial along the Σ3 (112)[1-10] symmetric tilt boundary of NiAl (CsCl type)", "series": ["Interstitials diffusing along the Σ3 (112)[1-10] symmetric tilt boundary of NiAl (CsCl type), in which the moving element changes", "Diffusion of the Al interstitial along grain boundaries of NiAl (CsCl type), in which the boundary changes"], "method": "Plane-wave PAW r²SCAN, at a cutoff of 480 eV, with no spin–orbit coupling, zero-point energy, tunnelling or entropy. The periodic cell has 176 sites and one defect, 9.5 Å from its images. Its size is fixed, as are the atoms at its second boundary, 13.0 Å away. The perfect crystal's cell has 128 sites, and meshes that are about as dense. A learned potential proposed the defect's forms and the hops between them, some of several atoms at once, within about 4.5 Å of the boundary. An optimiser of ours then relaxed on r²SCAN's forces the forms that might be lowest, and the forms and saddles of the lowest routes, aiming at 0.03 eV/Å, on 5 k-points and with a Gaussian smearing of 0.25 eV. Those runs had no spin. Hops in which atoms pass from site to site in a ring round the cell, or that take an antisite about half its width from the rest of the defect, were left out. Each relaxed hop was traced from end to end, in steps that move no atom by more than about 1 Å, so a short one may have no points but its ends and its top. No frequencies were calculated. Each energy is a single point on 29 k-points, with a search for lower electronic states, extrapolated from a smearing of 0.15 eV. There the program solves a few k-points and interpolates to the rest, and the search's trials take a coarser mesh. The other methods are such single points on r²SCAN's deciding structures, on 29 k-points, scaled to their own volume of NiAl: PBEsol (360 eV, lengths × 0.9993) and RPBE (360 eV, lengths × 1.0186). Lengths, charges and moments are r²SCAN's. A route is a chain of hops that carries the defect on without end, at least partly along the named direction, and its migration barrier is its highest point over that defect's lowest form. Forms with Al on the other element's site, beside an extra atom of that, were sought too, and a barrier counts from one if it's lowest. Hops to them weren't sought systematically, though any that turned up count, and that atom wasn't followed away. The clean boundary has the crystal's composition, and a strongly bound defect may mean that a real one doesn't. Each migration barrier counts from the lowest state in its own cell, so where the boundary binds the mover it can have a higher one than the crystal and still carry more.", "known_errors": "In random cases without a gap, a second search, twice as hard and on another potential, changed the easiest direction's value by 0.03 eV on average (2% of the mean value), and by over 0.1 eV in 4 of 32, and the other direction's by 0.02 eV on average (1% of the mean value), and by over 0.1 eV in 3 of 32. In tests, mostly of metals' grain boundaries, a new search in a cell of about twice the area changed the easiest direction's value by 0.15 eV on average (8% of the mean value), and by over 0.1 eV in 7 of 12, and the other direction's by 0.13 eV on average (6% of the mean value), and by over 0.1 eV in 3 of 11. One ordered boundary or interface at 0 K isn't a real one, which is more disordered and has many routes.", "lab_check": "Too few measurements could be compared to pass or fail our migration barriers in conducting compounds. The mean error of r²SCAN was 1.56 eV for 3 loosely measured activation energies of guests in films of TiN (205% of their size, with all of ours too high). Such measurements disagree widely, and a film may have open gaps between its grains.", "clean_boundary": {"method": "r²SCAN", "crystal": "CsCl type", "sigma": 3, "disorientation_deg": 60.0, "energy_J_m2": 0.427, "excess_volume_A": 0.12, "roomiest_hole_radius_A": 1.81, "roomiest_hole_radius_in_the_bulk_A": 1.6, "repeat_in_coincidence_cells": 1, "found_by": "A search of 1,011 trials on interatomic potentials, ranked by the learned PET-MAD, varied the grains' slide, the boundary's number of atoms and its repeat, at the crystal's composition. r²SCAN relaxed the lowest candidates, and this is the lowest of those that ended soundly, or the simplest that ties with it."}, "doubts": ["Some of these results are doubtful; see the notes after them."], "in_the_perfect_crystal": [{"defect": "the Al interstitial", "searched": {"PET-MAD": {"starts": 152, "forms": 9, "paths": 242}, "r²SCAN": {"forms": 5, "paths": 5, "further_tops_looked_at": 36}}, "forms": [{"form": "A", "antisites": ["Al on Ni"], "atoms_between_sites": ["Ni", "Ni"], "Al_atom_farthest_off_a_site": {"neighbours_A": {"Ni": [2.25, 2.65, 2.68, 2.83, 2.87, 2.87], "Al": [2.57, 2.57, 2.58, 2.58, 2.66, 2.66, 2.79, 2.79]}, "next_atom_beyond_those_A": 3.77, "Voronoi_volume_A3": 12.4, "from_the_nearest_Al_site_A": 2.39, "Bader_charge_e": 0.84}, "host_atoms_well_off_their_sites": 3, "over_the_lowest_form_eV": {"r²SCAN": 0.0}}, {"form": "B", "atoms_between_sites": ["Al", "Al"], "Al_atom_farthest_off_a_site": {"neighbours_A": {"Ni": [2.16, 2.16, 2.53, 2.53, 2.53, 2.53], "Al": [2.24, 2.44, 2.44]}, "next_atom_beyond_those_A": 2.87, "Voronoi_volume_A3": 10.5, "from_the_nearest_Al_site_A": 1.12}, "host_atoms_well_off_their_sites": 2, "over_the_lowest_form_eV": {"r²SCAN": 0.22}}, {"form": "C", "antisites": ["Al on Ni"], "atoms_between_sites": ["Ni", "Ni"], "Al_atom_farthest_off_a_site": {"neighbours_A": {"Al": [2.56, 2.56, 2.63, 2.63, 2.63, 2.63, 2.7, 2.7], "Ni": [2.67, 2.67, 2.68, 2.94, 2.95, 2.95, 2.96]}, "next_atom_beyond_those_A": 4.06, "Voronoi_volume_A3": 13.0, "from_the_nearest_Al_site_A": 2.32}, "host_atoms_well_off_their_sites": 3, "over_the_lowest_form_eV": {"r²SCAN": 0.35}}, {"form": "D", "antisites": ["Al on Ni"], "atoms_between_sites": ["Ni", "Ni"], "Al_atom_farthest_off_a_site": {"neighbours_A": {"Al": [2.61, 2.61, 2.61, 2.61, 2.61, 2.61, 2.61, 2.61], "Ni": [2.76, 2.77, 2.79, 2.8, 2.84, 2.84]}, "next_atom_beyond_those_A": 4.05, "Voronoi_volume_A3": 12.8, "from_the_nearest_Al_site_A": 2.45, "Bader_charge_e": 0.05}, "host_atoms_well_off_their_sites": 3, "over_the_lowest_form_eV": {"r²SCAN": 0.42}}, {"form": "E", "antisites": ["Al on Ni"], "atoms_between_sites": ["Ni", "Ni"], "Al_atom_farthest_off_a_site": {"neighbours_A": {"Al": [2.6, 2.6, 2.6, 2.6, 2.61, 2.61, 2.61, 2.61], "Ni": [2.65, 2.65, 2.81, 2.81, 2.83, 2.84]}, "next_atom_beyond_those_A": 4.06, "Voronoi_volume_A3": 12.6, "from_the_nearest_Al_site_A": 2.48, "Bader_charge_e": 0.61}, "host_atoms_well_off_their_sites": 3, "over_the_lowest_form_eV": {"r²SCAN": 0.46}}], "main_hops": [{"hop": 1, "between_forms": ["B", "B"], "atoms_that_move_A": [["Al", 1.69], ["Al", 0.98], ["Al", 0.98]], "Al_at_the_top": {"neighbours_A": {"Ni": [2.07, 2.3, 2.37, 2.56], "Al": [2.27, 2.38, 2.58, 2.69]}, "next_atom_beyond_those_A": 2.73, "Voronoi_volume_A3": 10.9}, "top_over_its_two_ends_eV": {"r²SCAN": [0.15, 0.15]}, "top_over_the_lowest_form_eV": {"r²SCAN": 0.37}}], "lowest_route_in_any_direction": {"hops_in_a_repeat": 2, "repeat_A": 5.73, "highest_hop": 1, "migration_barrier_eV": {"r²SCAN": 0.37, "PBEsol": 0.33, "RPBE": 0.29}}}], "at_the_boundary": [{"defect": "the Al interstitial", "searched": {"PET-MAD": {"starts": 206, "forms": 27, "paths": 728}, "r²SCAN": {"forms": 10, "paths": 5, "further_tops_looked_at": 19}}, "forms": [{"form": "A", "atoms_between_sites": ["Al"], "Al_atom_farthest_off_a_site": {"height_A": 0.0, "neighbours_A": {"Ni": [2.1, 2.1, 2.39, 2.4], "Al": [2.4, 2.4, 2.59, 2.59]}, "next_atom_beyond_those_A": 3.12, "Voronoi_volume_A3": 11.0, "from_the_nearest_Al_site_A": 2.15}, "host_atoms_well_off_their_sites": 1, "over_the_lowest_form_eV": {"r²SCAN": 0.0}}, {"form": "B", "atoms_between_sites": ["Al"], "Al_atom_farthest_off_a_site": {"height_A": 0.0, "neighbours_A": {"Ni": [2.1, 2.1, 2.39, 2.41], "Al": [2.4, 2.4, 2.58, 2.6]}, "next_atom_beyond_those_A": 3.11, "Voronoi_volume_A3": 10.9, "from_the_nearest_Al_site_A": 2.16}, "host_atoms_well_off_their_sites": 1, "over_the_lowest_form_eV": {"r²SCAN": 0.0}}, {"form": "C", "antisites": ["Al on Ni"], "atoms_between_sites": ["Ni", "Ni"], "Al_atom_farthest_off_a_site": {"height_A": 1.21, "neighbours_A": {"Ni": [2.25, 2.53, 2.54, 2.73, 2.85, 2.92], "Al": [2.57, 2.59, 2.59, 2.62, 2.68, 2.71, 2.72]}, "next_atom_beyond_those_A": 3.5, "Voronoi_volume_A3": 12.4, "from_the_nearest_Al_site_A": 2.4}, "host_atoms_well_off_their_sites": 3, "over_the_lowest_form_eV": {"r²SCAN": 0.03}}, {"form": "D", "antisites": ["Al on Ni"], "atoms_between_sites": ["Ni", "Ni"], "Al_atom_farthest_off_a_site": {"height_A": 1.03, "neighbours_A": {"Ni": [2.34, 2.62, 2.69, 2.89, 2.97], "Al": [2.54, 2.62, 2.62, 2.66, 2.66, 2.67, 2.77]}, "next_atom_beyond_those_A": 3.06, "Voronoi_volume_A3": 13.1, "from_the_nearest_Al_site_A": 2.36}, "host_atoms_well_off_their_sites": 3, "over_the_lowest_form_eV": {"r²SCAN": 0.23}}, {"form": "E", "antisites": ["Al on Ni"], "atoms_between_sites": ["Ni"], "Al_atom_farthest_off_a_site": {"height_A": 0.0, "neighbours_A": {"Ni": [2.21, 2.58, 2.58, 2.82, 2.82], "Al": [2.53, 2.53, 2.6, 2.61, 2.67, 2.67, 2.94, 2.94]}, "next_atom_beyond_those_A": 3.57, "Voronoi_volume_A3": 12.4, "from_the_nearest_Al_site_A": 2.27}, "host_atoms_well_off_their_sites": 2, "over_the_lowest_form_eV": {"r²SCAN": 0.24}}, {"form": "F", "antisites": ["Al on Ni"], "atoms_between_sites": ["Al", "Ni"], "Al_atom_farthest_off_a_site": {"height_A": 0.0, "neighbours_A": {"Ni": [2.43, 2.77, 2.78, 2.81, 2.81, 2.85, 2.86], "Al": [2.6, 2.67, 2.67, 2.71, 2.71, 2.72, 2.75, 2.75]}, "next_atom_beyond_those_A": 4.07, "Voronoi_volume_A3": 13.3, "from_the_nearest_Al_site_A": 2.46}, "host_atoms_well_off_their_sites": 2, "over_the_lowest_form_eV": {"r²SCAN": 0.3}}, {"form": "G", "antisites": ["Al on Ni"], "atoms_between_sites": ["Ni", "Ni"], "Al_atom_farthest_off_a_site": {"height_A": 0.0, "neighbours_A": {"Al": [2.49, 2.67, 2.67, 2.67, 2.67, 2.7, 2.8, 2.8], "Ni": [2.67, 2.67, 2.74, 2.74, 2.76, 3.11, 3.12]}, "next_atom_beyond_those_A": 3.93, "Voronoi_volume_A3": 13.4, "from_the_nearest_Al_site_A": 2.27}, "host_atoms_well_off_their_sites": 3, "over_the_lowest_form_eV": {"r²SCAN": 0.37}}, {"form": "H", "antisites": ["Al on Ni"], "atoms_between_sites": ["Ni", "Ni"], "Al_atom_farthest_off_a_site": {"height_A": 1.7, "neighbours_A": {"Ni": [2.12, 2.47, 2.47, 2.56], "Al": [2.39, 2.53, 2.54, 2.55, 2.73, 2.73, 2.74]}, "next_atom_beyond_those_A": 3.39, "Voronoi_volume_A3": 11.6, "from_the_nearest_Al_site_A": 1.98}, "host_atoms_well_off_their_sites": 2, "over_the_lowest_form_eV": {"r²SCAN": 0.44}}, {"form": "I", "antisites": ["Al on Ni"], "atoms_between_sites": ["Al", "Ni"], "Al_atom_farthest_off_a_site": {"height_A": 1.13, "neighbours_A": {"Ni": [2.16, 2.58, 2.61, 2.65, 2.72], "Al": [2.47, 2.56, 2.62, 2.65, 2.75, 2.88]}, "next_atom_beyond_those_A": 2.98, "Voronoi_volume_A3": 12.5, "from_the_nearest_Al_site_A": 2.16}, "host_atoms_well_off_their_sites": 2, "over_the_lowest_form_eV": {"r²SCAN": 0.48}}], "main_hops": [{"hop": 1, "between_forms": ["C", "B"], "atoms_that_move_A": [["Al", 2.23], ["Ni", 2.14], ["Al", 2.04], ["Ni", 1.16]], "Al_at_the_top": {"height_A": 1.53, "neighbours_A": {"Ni": [2.13, 2.29, 2.33, 2.71], "Al": [2.36, 2.42, 2.64, 2.73]}, "next_atom_beyond_those_A": 2.8, "Voronoi_volume_A3": 11.8}, "top_over_its_two_ends_eV": {"r²SCAN": [0.81, 0.83]}, "top_over_the_lowest_form_eV": {"r²SCAN": 0.83}}, {"hop": 2, "between_forms": ["B", "B"], "atoms_that_move_A": [["Al", 2.52], ["Al", 2.52]], "Al_at_the_top": {"height_A": 0.0, "neighbours_A": {"Ni": [2.12, 2.12], "Al": [2.26]}, "next_atom_beyond_those_A": 2.53, "Voronoi_volume_A3": 11.5}, "top_over_its_two_ends_eV": {"r²SCAN": [0.99, 0.99]}, "top_over_the_lowest_form_eV": {"r²SCAN": 0.99}}, {"hop": 3, "between_forms": ["B", "I"], "atoms_that_move_A": [["Ni", 2.31], ["Al", 1.21]], "Ni_at_the_top": {"height_A": 0.97, "neighbours_A": {"Al": [2.07, 2.09, 2.15], "Ni": [2.28]}, "next_atom_beyond_those_A": 2.59, "Voronoi_volume_A3": 10.9}, "top_over_its_two_ends_eV": {"r²SCAN": [0.99, 0.52]}, "top_over_the_lowest_form_eV": {"r²SCAN": 0.99}}, {"hop": 4, "between_forms": ["C", "I"], "atoms_that_move_A": [["Ni", 2.19], ["Ni", 1.89], ["Ni", 1.18]], "Ni_at_the_top": {"height_A": 0.87, "neighbours_A": {"Al": [2.08, 2.29, 2.39, 2.57], "Ni": [2.12, 2.26]}, "next_atom_beyond_those_A": 2.67, "Voronoi_volume_A3": 10.9}, "top_over_its_two_ends_eV": {"r²SCAN": [0.98, 0.53]}, "top_over_the_lowest_form_eV": {"r²SCAN": 1.01}}], "lowest_route_along_[1-10]": {"hops_in_a_repeat": 2, "repeat_A": {"[1-10]": 4.05, "[11-1]": 0.0}, "highest_hop": 2, "migration_barrier_eV": {"r²SCAN": 0.99, "PBEsol": 1.0, "RPBE": 0.83}}, "lowest_route_along_[11-1]": {"hops_in_a_repeat": 3, "repeat_A": {"[1-10]": 0.0, "[11-1]": 4.96}, "highest_hop": 4, "migration_barrier_eV": {"r²SCAN": 1.01, "PBEsol": 1.06, "RPBE": 0.96}}}], "result": {"in the perfect crystal": {"migration_barrier_eV": {"r²SCAN": 0.37, "PBEsol": 0.33, "RPBE": 0.29}}, "along [1-10]": {"migration_barrier_eV": {"r²SCAN": 0.99, "PBEsol": 1.0, "RPBE": 0.83}}, "along [11-1]": {"migration_barrier_eV": {"r²SCAN": 1.01, "PBEsol": 1.06, "RPBE": 0.96}}, "segregation_energy_eV_negative_if_bound": {"r²SCAN": -1.38, "PBEsol": -1.43, "RPBE": -1.29}, "easiest_top_over_the_lowest_state_in_the_perfect_crystal_eV": {"r²SCAN": -0.39, "PBEsol": -0.43, "RPBE": -0.46}, "easiest_direction_less_the_perfect_crystal_eV": {"r²SCAN": 0.62, "PBEsol": 0.67, "RPBE": 0.54}, "agreement": "The methods agree on the sign. In r²SCAN, PBEsol and RPBE the migration barrier is higher along the boundary. They span 0.13 eV, or 19% of the largest.", "with_the_segregation_energy_counted": {"about": "That difference plus the segregation energy is the change in the activation energy of the flux that this defect carries, while it's dilute and in equilibrium with the perfect crystal. A strongly bound one soon fills its sites, and then gains less. Another defect may carry more.", "easiest_direction_less_the_perfect_crystal_eV": {"r²SCAN": -0.77, "PBEsol": -0.76, "RPBE": -0.75}, "agreement": "The methods agree on the sign. In r²SCAN, PBEsol and RPBE that flux has a lower activation energy along the boundary. They span 0.02 eV, or 3% of the largest."}, "log10_rates": {"about": "The common logarithm of (kT/h) exp(−E/kT), per second, with that migration barrier as E. The prefactor is assumed, and entropies and correlation are left out, so it may be off by a few powers of ten. It's for a defect that is already there.", "at_100_C": {"easiest direction": {"r²SCAN": -0.5, "PBEsol": -0.6, "RPBE": 1.7, "spread": 2.3}, "perfect crystal": {"r²SCAN": 7.9, "PBEsol": 8.4, "RPBE": 9.0, "spread": 1.1}}, "at_400_C": {"easiest direction": {"r²SCAN": 5.7, "PBEsol": 5.7, "RPBE": 6.9, "spread": 1.2}, "perfect crystal": {"r²SCAN": 10.4, "PBEsol": 10.7, "RPBE": 11.0, "spread": 0.6}}}}, "structures": {"of": "the Al interstitial, at the boundary, relaxed in r²SCAN", "cell_A": [[8.0999, 4.9602, 0.0], [-8.0999, 4.9602, 0.0], [0.0, 0.0, 25.9508]], "boundary_at_z_A": 12.98, "symbols": "Ni Ni Ni Ni Ni Ni Ni Ni Ni Ni Ni Ni Al Al Al Al Al Al Al Al Al Al Al Al Ni Ni Ni Ni Ni Ni Ni Ni Ni Ni Ni Ni Ni Ni Ni Ni Ni Ni Ni Ni Ni Ni Ni Ni Ni Ni Ni Ni Ni Ni Ni Ni Ni Ni Ni Ni Ni Ni Ni Ni Ni Ni Ni Ni Ni Ni Ni Ni Ni Ni Ni Ni Ni Ni Ni Ni Ni Ni Ni Ni Ni Ni Ni Ni Ni Ni Ni Ni Ni Ni Ni Ni Ni Ni Ni Ni Al Al Al Al Al Al Al Al Al Al Al Al Al Al Al Al Al Al Al Al Al Al Al Al Al Al Al Al Al Al Al Al Al Al Al Al Al Al Al Al Al Al Al Al Al Al Al Al Al Al Al Al Al Al Al Al Al Al Al Al Al Al Al Al Al Al Al Al Al Al Al Al Al Al Al Al Al", "lowest_form_A": [[-1.01, 8.28, 0.0], [-3.04, 9.89, 1.26], [-3.04, 9.89, 24.69], [3.04, 3.32, 0.0], [1.01, 4.93, 1.26], [1.01, 4.93, 24.69], [3.04, 8.28, 0.0], [1.01, 9.89, 1.26], [1.01, 9.89, 24.69], [7.09, 8.28, 0.0], [5.06, 9.89, 1.26], [5.06, 9.89, 24.69], [-1.01, 5.8, 0.0], [-3.04, 7.44, 1.31], [-3.04, 7.44, 24.64], [3.04, 0.83, 0.0], [1.01, 2.48, 1.31], [1.01, 2.48, 24.64], [3.04, 5.8, 0.0], [1.01, 7.44, 1.31], [1.01, 7.44, 24.64], [7.09, 5.8, 0.0], [5.06, 7.44, 1.31], [5.06, 7.44, 24.64], [-1.01, 6.6, 2.35], [-3.04, 8.29, 3.57], [-1.01, 4.97, 4.68], [-3.05, 6.66, 5.86], [-1.01, 8.26, 7.06], [-3.04, 9.95, 8.22], [-1.01, 6.59, 9.31], [-3.08, 8.36, 10.6], [-1.01, 4.72, 11.13], [-3.19, 6.73, 12.98], [-1.02, 4.72, 14.82], [-3.08, 8.36, 15.35], [-1.01, 6.59, 16.64], [-3.04, 9.95, 17.73], [-1.01, 8.26, 18.89], [-3.05, 6.66, 20.08], [-1.01, 4.97, 21.27], [-3.04, 8.29, 22.38], [-1.01, 6.6, 23.6], [3.04, 1.65, 2.35], [1.02, 3.34, 3.56], [3.03, 0.04, 4.72], [1.0, 1.69, 5.83], [3.04, 3.35, 7.07], [1.05, 5.02, 8.2], [3.02, 1.72, 9.38], [1.0, 3.34, 10.51], [3.04, 0.13, 11.72], [1.0, 1.7, 12.98], [3.04, 0.12, 14.23], [1.0, 3.34, 15.44], [3.02, 1.72, 16.57], [1.05, 5.02, 17.75], [3.04, 3.35, 18.88], [1.0, 1.69, 20.12], [3.02, 0.04, 21.23], [1.02, 3.34, 22.39], [3.04, 1.65, 23.6], [3.04, 6.61, 2.35], [1.01, 8.29, 3.57], [3.05, 5.0, 4.72], [1.02, 6.66, 5.87], [3.04, 8.31, 7.07], [1.01, 9.95, 8.22], [3.06, 6.68, 9.38], [1.06, 8.36, 10.6], [3.04, 5.09, 11.72], [1.17, 6.73, 12.97], [3.03, 5.09, 14.23], [1.06, 8.36, 15.35], [3.06, 6.68, 16.57], [1.01, 9.95, 17.73], [3.03, 8.31, 18.88], [1.02, 6.66, 20.08], [3.05, 5.0, 21.23], [1.01, 8.29, 22.38], [3.04, 6.61, 23.6], [7.09, 6.6, 2.32], [5.05, 8.3, 3.56], [7.09, 4.96, 4.7], [5.07, 6.65, 5.83], [7.09, 8.21, 6.89], [5.03, 9.98, 8.2], [7.09, 6.6, 9.35], [5.07, 8.3, 10.5], [7.09, 5.06, 11.69], [5.07, 6.66, 12.97], [7.09, 5.07, 14.26], [5.07, 8.3, 15.45], [7.08, 6.6, 16.6], [5.03, 9.98, 17.75], [7.09, 8.21, 19.06], [5.07, 6.65, 20.12], [7.09, 4.96, 21.25], [5.05, 8.3, 22.39], [7.09, 6.6, 23.63], [-1.01, 9.09, 2.37], [-3.04, 5.8, 3.55], [-1.01, 7.45, 4.7], [-3.04, 9.12, 5.89], [-1.01, 5.8, 6.99], [-3.04, 7.48, 8.23], [-1.01, 9.12, 9.36], [-3.04, 5.86, 10.58], [-1.01, 7.66, 11.56], [-3.04, 9.17, 12.98], [-1.02, 7.66, 14.4], [-3.04, 5.86, 15.37], [-1.01, 9.12, 16.59], [-3.04, 7.48, 17.72], [-1.01, 5.8, 18.96], [-3.04, 9.12, 20.06], [-1.01, 7.45, 21.25], [-3.04, 5.8, 22.4], [-1.01, 9.09, 23.58], [3.04, 4.14, 2.37], [1.01, 0.83, 3.54], [3.04, 2.51, 4.71], [1.03, 4.17, 5.87], [3.02, 0.87, 7.04], [1.02, 2.5, 8.17], [3.03, 4.21, 9.39], [1.02, 0.88, 10.56], [2.99, 2.57, 11.65], [1.04, 4.14, 12.97], [2.99, 2.57, 14.3], [1.01, 0.88, 15.39], [3.03, 4.21, 16.56], [1.02, 2.5, 17.78], [3.02, 0.87, 18.91], [1.02, 4.17, 20.08], [3.04, 2.51, 21.24], [1.01, 0.83, 22.41], [3.04, 4.14, 23.58], [3.03, 9.1, 2.37], [1.02, 5.8, 3.55], [3.04, 7.47, 4.71], [1.01, 9.12, 5.89], [3.05, 5.83, 7.04], [1.02, 7.48, 8.23], [3.04, 9.17, 9.39], [1.02, 5.86, 10.59], [3.09, 7.54, 11.65], [1.02, 9.17, 12.97], [3.08, 7.53, 14.3], [1.01, 5.86, 15.36], [3.04, 9.17, 16.56], [1.01, 7.48, 17.72], [3.05, 5.83, 18.91], [1.01, 9.12, 20.06], [3.04, 7.47, 21.24], [1.02, 5.8, 22.4], [3.03, 9.1, 23.58], [7.09, 9.1, 2.36], [5.06, 5.79, 3.54], [7.09, 7.43, 4.63], [5.05, 9.13, 5.87], [7.09, 5.78, 7.02], [5.06, 7.46, 8.17], [7.09, 9.03, 9.05], [5.06, 5.84, 10.56], [7.09, 7.43, 11.65], [5.04, 9.1, 12.98], [7.08, 7.42, 14.3], [5.06, 5.84, 15.39], [7.09, 9.03, 16.9], [5.05, 7.46, 17.78], [7.09, 5.78, 18.93], [5.05, 9.13, 20.08], [7.09, 7.43, 21.32], [5.06, 5.79, 22.41], [7.09, 9.1, 23.59], [-1.0, 5.73, 12.98]], "top_of_the_easiest_route_A": [[-1.01, 8.28, 0.0], [-3.04, 9.89, 1.26], [-3.04, 9.89, 24.69], [3.04, 3.32, 0.0], [1.01, 4.93, 1.26], [1.01, 4.93, 24.69], [3.04, 8.28, 0.0], [1.01, 9.89, 1.26], [1.01, 9.89, 24.69], [7.09, 8.28, 0.0], [5.06, 9.89, 1.26], [5.06, 9.89, 24.69], [-1.01, 5.8, 0.0], [-3.04, 7.44, 1.31], [-3.04, 7.44, 24.64], [3.04, 0.83, 0.0], [1.01, 2.48, 1.31], [1.01, 2.48, 24.64], [3.04, 5.8, 0.0], [1.01, 7.44, 1.31], [1.01, 7.44, 24.64], [7.09, 5.8, 0.0], [5.06, 7.44, 1.31], [5.06, 7.44, 24.64], [-1.01, 6.6, 2.33], [-3.04, 8.29, 3.56], [-1.01, 4.97, 4.7], [-3.03, 6.64, 5.84], [-1.01, 8.26, 7.0], [-3.05, 9.94, 8.16], [-0.99, 6.61, 9.31], [-3.07, 8.33, 10.51], [-1.0, 4.99, 11.7], [-3.05, 6.59, 12.97], [-1.0, 4.99, 14.25], [-3.07, 8.33, 15.45], [-0.99, 6.61, 16.64], [-3.05, 9.94, 17.79], [-1.01, 8.26, 18.96], [-3.03, 6.64, 20.11], [-1.01, 4.97, 21.25], [-3.04, 8.29, 22.39], [-1.01, 6.6, 23.62], [3.04, 1.65, 2.35], [1.01, 3.34, 3.57], [3.04, 0.03, 4.71], [1.02, 1.7, 5.86], [3.03, 3.32, 7.06], [1.01, 5.02, 8.22], [3.06, 1.69, 9.35], [1.02, 3.38, 10.64], [3.24, 0.18, 11.49], [1.13, 1.62, 12.97], [3.24, 0.18, 14.46], [1.02, 3.38, 15.32], [3.06, 1.7, 16.6], [1.0, 5.02, 17.73], [3.03, 3.32, 18.89], [1.02, 1.7, 20.09], [3.04, 0.03, 21.24], [1.01, 3.34, 22.38], [3.04, 1.65, 23.61], [3.04, 6.61, 2.34], [1.01, 8.3, 3.56], [3.03, 4.98, 4.7], [1.01, 6.66, 5.84], [3.03, 8.29, 7.05], [1.03, 9.98, 8.2], [2.99, 6.62, 9.3], [1.0, 8.4, 10.79], [3.03, 4.99, 11.7], [0.99, 6.81, 12.98], [3.03, 4.99, 14.24], [1.0, 8.41, 15.16], [2.99, 6.63, 16.65], [1.03, 9.98, 17.75], [3.03, 8.29, 18.9], [1.01, 6.66, 20.11], [3.03, 4.98, 21.25], [1.01, 8.3, 22.39], [3.04, 6.61, 23.61], [7.09, 6.61, 2.35], [5.06, 8.29, 3.56], [7.09, 4.98, 4.7], [5.06, 6.64, 5.85], [7.1, 8.27, 7.07], [5.07, 9.94, 8.18], [7.06, 6.64, 9.31], [5.09, 8.35, 10.56], [6.82, 5.07, 11.27], [5.12, 6.57, 12.98], [6.81, 5.07, 14.68], [5.09, 8.35, 15.38], [7.06, 6.64, 16.64], [5.07, 9.94, 17.77], [7.09, 8.27, 18.88], [5.05, 6.64, 20.1], [7.09, 4.98, 21.25], [5.06, 8.29, 22.39], [7.09, 6.61, 23.6], [-1.01, 9.1, 2.37], [-3.04, 5.79, 3.54], [-1.01, 7.45, 4.68], [-3.05, 9.12, 5.86], [-1.01, 5.8, 7.01], [-3.03, 7.46, 8.18], [-0.98, 9.07, 9.24], [-2.94, 5.85, 10.48], [-1.1, 7.41, 11.6], [-3.01, 9.09, 12.98], [-1.1, 7.41, 14.35], [-2.94, 5.85, 15.47], [-0.98, 9.07, 16.71], [-3.03, 7.46, 17.77], [-1.01, 5.8, 18.94], [-3.05, 9.12, 20.09], [-1.01, 7.45, 21.28], [-3.04, 5.79, 22.41], [-1.01, 9.1, 23.58], [3.04, 4.14, 2.37], [1.01, 0.84, 3.55], [3.04, 2.5, 4.7], [1.01, 4.17, 5.89], [3.04, 0.85, 7.03], [1.01, 2.53, 8.23], [3.01, 4.17, 9.36], [1.01, 0.89, 10.57], [3.07, 2.55, 11.65], [1.01, 4.19, 12.98], [3.07, 2.55, 14.3], [1.0, 0.89, 15.38], [3.0, 4.17, 16.58], [1.01, 2.53, 17.72], [3.04, 0.86, 18.92], [1.01, 4.17, 20.06], [3.04, 2.5, 21.25], [1.01, 0.84, 22.4], [3.04, 4.14, 23.58], [3.04, 9.1, 2.37], [1.01, 5.8, 3.54], [3.04, 7.46, 4.7], [1.02, 9.13, 5.88], [3.02, 5.81, 7.01], [1.01, 7.5, 8.22], [3.02, 9.11, 9.35], [1.01, 5.86, 10.59], [3.13, 7.36, 11.58], [2.04, 9.06, 12.97], [3.13, 7.37, 14.37], [1.01, 5.86, 15.36], [3.02, 9.12, 16.6], [1.01, 7.5, 17.73], [3.02, 5.81, 18.94], [1.02, 9.13, 20.07], [3.04, 7.46, 21.25], [1.01, 5.8, 22.41], [3.04, 9.1, 23.58], [7.09, 9.1, 2.37], [5.06, 5.79, 3.54], [7.09, 7.46, 4.7], [5.07, 9.12, 5.87], [7.09, 5.81, 7.01], [5.05, 7.48, 8.19], [7.11, 9.12, 9.38], [4.93, 5.87, 10.45], [7.1, 7.45, 11.65], [5.05, 9.08, 12.98], [7.09, 7.45, 14.3], [4.92, 5.88, 15.5], [7.11, 9.12, 16.57], [5.05, 7.48, 17.76], [7.09, 5.81, 18.94], [5.07, 9.12, 20.08], [7.09, 7.46, 21.25], [5.06, 5.79, 22.41], [7.09, 9.1, 23.58], [-0.2, -0.54, 12.98]]}, "notes_on_the_results": {"doubts": ["For the Al interstitial, at the boundary: its route along [11-1] passes a form with an atom on another element's site, and such routes weren't sought systematically.", "For the Al interstitial, in the perfect crystal: its lowest form has an atom on another element's site, and might come apart."]}, "run_times": ["search for forms and paths on the learned potential PET-MAD (177 atoms): 8,576 s on 16 vCPUs (AMD EPYC).", "r²SCAN relaxations of forms, paths and saddles in the DFT code, 48 runs (129 to 177 atoms): 84 to 17,977 s each on 8 vCPUs (AMD EPYC, AMD EPYC 9755, Intel Xeon).", "search for forms and paths on the learned potential PET-MAD, 16 runs (129 to 177 atoms): 3 to 4,792 s each on 8 vCPUs (AMD EPYC, Intel Xeon).", "r²SCAN single point, with a search for lower electronic states, in the DFT code, 13 runs (177 atoms): 47 to 60 s each on one H100.", "PBEsol stresses of the perfect crystal, for its lattice, in the DFT code (2 atoms): 5 s on 16 vCPUs (AMD EPYC).", "PBEsol single point, with a search for lower electronic states, in the DFT code, 5 runs (177 atoms): 22 to 25 s each on one H100.", "RPBE stresses of the perfect crystal, for its lattice, in the DFT code (2 atoms): 7 s on 16 vCPUs (AMD EPYC).", "RPBE single point, with a search for lower electronic states, in the DFT code, 6 runs (128 to 177 atoms): 18 to 29 s each on one H100.", "r²SCAN single point, with a search for lower electronic states, in the DFT code, 8 runs (128 to 176 atoms): 28 to 45 s each on one H200.", "PBEsol single point, with a search for lower electronic states, in the DFT code, 4 runs (128 to 176 atoms): 16 to 24 s each on one H200.", "RPBE single point, with a search for lower electronic states, in the DFT code, 3 runs (129 to 176 atoms): 18 to 21 s each on one H200."]}